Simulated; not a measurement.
{"material": "C2/c Nb₂O₅(100) on Fm-3m Mg₂Sn(111)", "family": "junctions of semiconductors and insulators", "design": {"substrate": "Mg2Sn", "film": "Nb2O5", "fit": 1}, "method": "One abrupt interface between two stoichiometric slabs in vacuum, at 0 K, with the film strained to the substrate. Indices are on the axes of each space group's standard setting. Each crystal was relaxed beforehand in r²SCAN+rVV10 in VASP. The learned potential PET-MAD ranked its faces and endings, and with D3 chose the arrangement, and but for magnetic metals and some other magnets set the film's thinning and inner displacements and each slab's far face, which DFT holds as they are. r²SCAN+rVV10 in our DFT code (PAW, 480 eV, dipole correction) relaxed up to 6 Å on each side of the interface, and the same atoms of each slab alone, for up to three pairs of endings. The values are those of the pair with the highest work of separation less the cost of its two cuts, which is the potential's less what the bare slabs gain in DFT. Band edges are those of the unstrained bulk crystals in HSE06, plus any spin–orbit shift from r²SCAN in VASP, lined up by the atoms' potentials in each slab's middle, and followed to the interface along any field there.", "check_against_measurements": {"summary": "The valence offsets were compared with published measurements on 103 pairs, whatever face was measured, and the conduction offsets on 40, many of them derived from measured gaps. They were 0.91 and 0.93 eV off (root mean square). Half of the valence offsets were within 0.38 eV, but 19 missed by over 1 eV, and the worst by 3.9 eV. Sorted afterwards, those with a face that is said to be made neutral by a partly filled plane, or with a warning of a field, did no better than predicting no change, and those with a gap of over 6 eV were about 1.2 eV off. The work and the dipole are unchecked. About a fifth of the library was added after this comparison: most of its magnets, ordered alloys and semimetals, every crystal of over 24 atoms, and those with Pr, Nd or a noble gas.", "properties": {"valence offset": {"bar": "missed, with a mean error in a change of 0.92 eV, against a bar of 0.35 and 1.76 for predicting no change", "least_change_taken_as_resolved": "0.95 eV"}, "conduction offset": {"bar": "missed, with a mean error in a change of 0.70 eV, against a bar of 0.35 and 1.42 for predicting no change", "least_change_taken_as_resolved": "0.95 eV"}}}, "known_limit": "Our DFT code often warns that a k-mesh, which is shifted off Γ, lacks the crystal's symmetry. For 107 bulk crystals with that warning, the HSE06 gaps were within 0.1 eV of VASP's. Its effect on the slabs is untested.", "warnings": ["Nothing tests how far the two crystals would react in time, or whether this interface could be grown. Other faces, endings or oxygen contents can give very different values."], "caution": "Some of these results are doubtful; see the notes after them.", "substrate": {"formula": "Mg2Sn", "space_group": "Fm-3m", "lattice_lengths_A": [6.737, 6.737, 6.737], "face": "(111)", "cells_in_the_ending": 1, "outer_planes_before_relaxing": "Mg, Sn at 1.0 Å, Mg at 1.9 Å", "on_the_relaxed_bare_face": "each element's outermost atom lies at a depth of 0.0 Å for Mg and 0.6 Å for Sn", "hse06_gap_eV": 0.04, "r2scan_rvv10_gap_without_spin_orbit_coupling_eV": 0.2, "spin_orbit_coupling_included": true, "bare_ionisation_energy_eV": 3.22, "bare_electron_affinity_eV": 3.18}, "film": {"formula": "Nb2O5", "space_group": "C2/c", "lattice_lengths_A": [12.77, 4.868, 5.545], "face": "(100)", "cells_in_the_ending": 1, "outer_planes_before_relaxing": "O₂, Nb₂ at 0.8 Å, O₂ at 1.2 Å, O₂ at 2.5 Å", "on_the_relaxed_bare_face": "each element's outermost atom lies at a depth of 0.0 Å for O and 0.8 Å for Nb", "note": "The lattice lengths are the unstrained crystal's, and the bare levels the strained film's.", "hse06_gap_eV": 4.11, "r2scan_rvv10_gap_without_spin_orbit_coupling_eV": 3.09, "spin_orbit_coupling_included": true, "bare_ionisation_energy_eV": 8.84, "bare_electron_affinity_eV": 4.74}, "fit": "3 cells of Nb₂O₅(100) on 4 of Mg₂Sn(111), with [010] along [10-1], in 78.6 Å² and 198 atoms; the film is strained by −0.8% and −2.1% in the plane and +1.1% along its normal", "values": {"valence_offset_eV": -4.22, "conduction_offset_eV": -0.15, "work_of_separation_J_per_m2": 0.93, "shortest_distance_across_A": 2.0, "interface_dipole_eV": 1.41, "alignment": "a broken gap (type III), with the lower conduction edge in Nb₂O₅ and the higher valence edge in Mg₂Sn"}, "standard_errors": {"valence_offset_eV": 0.2, "conduction_offset_eV": 0.2, "interface_dipole_eV": 0.2}, "definitions": {"valence_offset_eV": "The film's valence edge less the substrate's.", "conduction_offset_eV": "The film's conduction edge less the substrate's.", "work_of_separation_J_per_m2": "The energy to part the interface into two relaxed slabs, with the film still strained.", "shortest_distance_across_A": "The shortest distance between an atom of the substrate and one of the film.", "interface_dipole_eV": "How far joining raises the film's levels against the substrate's, from where a common vacuum level puts them.", "standard_errors": "Rough allowances for tied endings, a field in a slab, charge in r²SCAN's bands or a semimetal's gap on the k-mesh. They aren't statistical, and leave out the method's own error."}, "search": ["the learned potential PET-MAD, with D3's dispersion, relaxed 32 placings, and has a work of separation of 1.16 J/m² for this one", "Mg₂Sn ends, before relaxing and in one cell of its face, in Mg, Sn at 1.0 Å, Mg at 1.9 Å", "Nb₂O₅ ends, before relaxing and in one cell of its face, in O₂, Nb₂ at 0.8 Å, O₂ at 1.2 Å, O₂ at 2.5 Å"], "other_endings": [], "bonding": "shortest distance across 2.00 Å (O–Mg, the film's atom first); contacts within 1.17 times their covalent radii and 0.7 Å of both atoms' shortest: O–Mg 7.6 per nm² at 2.00–2.26 Å", "structure": {"cell_A": [[4.764, 0.0, 0.0], [0.0, 16.503, 0.0], [0.0, 0.0, 56.0]], "symbols": "Mg Sn Mg Mg Sn Mg Mg Sn Mg Mg Sn Mg Mg Sn Mg Mg Sn Mg Mg Sn Mg Mg Sn Mg Mg Sn Mg Mg Sn Mg Mg Sn Mg Mg Sn Mg Mg Sn Mg Mg Sn Mg Mg Sn Mg Mg Sn Mg Mg Sn Mg Mg Sn Mg Mg Sn Mg Mg Sn Mg Mg Sn Mg Mg Sn Mg Mg Sn Mg Mg Sn Mg O O Nb Nb O O O O O O Nb Nb O O O O Nb Nb O O O O O O Nb Nb O O O O Nb Nb O O O O O O Nb Nb O O O O Nb Nb O O O O O O Nb Nb O O O O Nb Nb O O O O O O Nb Nb O O O O Nb Nb O O O O O O Nb Nb O O O O Nb Nb O O O O O O Nb Nb O O O O Nb Nb O O O O O O Nb Nb O O O O Nb Nb O O O O O O Nb Nb O O", "substrate_atoms": 72, "positions_from_the_learned_potential_A": [[0.0, 16.5, 7.53], [2.38, 1.37, 8.18], [0.0, 2.75, 9.27], [2.39, 1.37, 11.15], [0.0, 2.75, 12.16], [0.0, 0.0, 13.13], [0.0, 2.75, 15.07], [0.0, 0.0, 16.05], [2.38, 1.38, 17.02], [0.0, 0.0, 18.96], [2.38, 1.38, 19.94], [0.0, 2.75, 20.91], [2.38, 1.38, 22.85], [0.0, 2.75, 23.83], [0.02, 0.02, 24.83], [4.65, 2.82, 26.8], [0.15, 0.08, 27.66], [2.58, 1.37, 28.78], [2.38, 4.13, 7.53], [4.76, 5.5, 8.18], [2.38, 6.87, 9.27], [0.0, 5.5, 11.15], [2.38, 6.88, 12.16], [2.38, 4.13, 13.13], [2.38, 6.88, 15.07], [2.38, 4.13, 16.05], [4.76, 5.5, 17.02], [2.38, 4.13, 18.96], [0.0, 5.5, 19.94], [2.38, 6.88, 20.91], [0.0, 5.5, 22.85], [2.38, 6.88, 23.83], [2.32, 4.12, 24.9], [2.67, 6.73, 26.81], [2.19, 4.11, 27.82], [4.58, 5.1, 29.46], [0.0, 8.25, 7.53], [2.38, 9.63, 8.18], [0.0, 11.0, 9.27], [2.39, 9.63, 11.15], [0.0, 11.0, 12.16], [0.0, 8.25, 13.13], [0.0, 11.0, 15.07], [0.0, 8.25, 16.05], [2.38, 9.63, 17.02], [0.0, 8.25, 18.96], [2.38, 9.63, 19.94], [0.0, 11.0, 20.91], [2.38, 9.63, 22.85], [0.0, 11.0, 23.83], [0.06, 8.25, 24.89], [4.71, 10.97, 26.88], [0.34, 8.1, 27.73], [2.79, 9.3, 28.73], [2.38, 12.38, 7.53], [4.76, 13.75, 8.18], [2.38, 15.13, 9.27], [0.0, 13.75, 11.15], [2.38, 15.13, 12.16], [2.38, 12.38, 13.13], [2.38, 15.13, 15.07], [2.38, 12.38, 16.05], [4.76, 13.75, 17.02], [2.38, 12.38, 18.96], [0.0, 13.75, 19.94], [2.38, 15.13, 20.91], [0.0, 13.75, 22.85], [2.38, 15.13, 23.83], [2.35, 12.36, 24.95], [2.38, 15.13, 26.72], [2.19, 12.37, 27.86], [4.36, 14.07, 28.77], [3.6, 4.09, 48.47], [3.3, 6.85, 48.47], [4.5, 5.53, 47.62], [2.39, 8.28, 47.62], [0.88, 7.18, 47.59], [1.26, 4.43, 47.59], [3.0, 8.19, 45.84], [3.9, 5.44, 45.84], [1.35, 6.28, 44.51], [0.79, 3.53, 44.51], [2.31, 7.75, 44.1], [4.59, 5.0, 44.1], [3.1, 4.1, 43.26], [3.8, 6.85, 43.26], [1.42, 7.9, 42.19], [0.72, 5.15, 42.18], [2.2, 4.25, 41.33], [4.7, 7.0, 41.33], [3.19, 5.7, 40.94], [3.71, 8.45, 40.94], [0.64, 6.55, 39.61], [1.5, 3.8, 39.61], [3.71, 4.65, 38.27], [3.19, 7.4, 38.27], [4.7, 6.1, 37.88], [2.2, 8.85, 37.88], [0.72, 7.96, 37.02], [1.42, 5.2, 37.03], [3.8, 6.24, 35.91], [3.11, 8.98, 35.92], [4.6, 8.1, 35.11], [2.28, 5.36, 35.14], [0.77, 4.08, 34.66], [1.34, 6.83, 34.67], [2.94, 4.95, 33.3], [3.93, 7.63, 33.25], [1.15, 8.79, 31.69], [0.89, 5.94, 31.36], [2.37, 4.76, 31.57], [4.48, 7.6, 31.5], [3.33, 6.24, 30.59], [3.81, 3.64, 30.72], [3.6, 15.1, 48.47], [3.3, 1.34, 48.47], [4.5, 0.03, 47.62], [2.39, 2.78, 47.62], [0.88, 1.68, 47.59], [1.26, 15.43, 47.59], [3.0, 2.68, 45.84], [3.9, 16.44, 45.84], [1.35, 0.78, 44.51], [0.79, 14.53, 44.51], [2.31, 2.25, 44.1], [4.59, 16.0, 44.1], [3.1, 15.1, 43.26], [3.8, 1.35, 43.26], [1.42, 2.4, 42.19], [0.72, 16.15, 42.18], [2.2, 15.26, 41.33], [4.7, 1.5, 41.33], [3.19, 0.2, 40.94], [3.71, 2.95, 40.94], [0.64, 1.05, 39.61], [1.5, 14.8, 39.61], [3.71, 15.65, 38.27], [3.19, 1.9, 38.27], [4.7, 0.6, 37.88], [2.2, 3.35, 37.88], [0.72, 2.46, 37.02], [1.42, 16.21, 37.03], [3.81, 0.74, 35.91], [3.09, 3.49, 35.91], [4.62, 2.61, 35.15], [2.29, 16.37, 35.14], [0.8, 15.08, 34.66], [1.36, 1.33, 34.67], [3.01, 15.96, 33.3], [3.92, 2.17, 33.33], [1.36, 3.12, 31.63], [0.86, 0.41, 31.63], [2.4, 15.76, 31.59], [4.54, 2.01, 31.62], [3.19, 0.9, 30.64], [3.73, 14.53, 30.66], [3.6, 9.6, 48.47], [3.3, 12.35, 48.47], [4.5, 11.03, 47.62], [2.39, 13.78, 47.62], [0.88, 12.68, 47.59], [1.26, 9.93, 47.59], [3.0, 13.69, 45.84], [3.9, 10.94, 45.84], [1.35, 11.78, 44.51], [0.79, 9.03, 44.51], [2.31, 13.25, 44.1], [4.59, 10.5, 44.1], [3.1, 9.6, 43.26], [3.8, 12.35, 43.26], [1.42, 13.41, 42.19], [0.72, 10.65, 42.18], [2.2, 9.75, 41.33], [4.7, 12.5, 41.33], [3.19, 11.2, 40.94], [3.71, 13.95, 40.94], [0.64, 12.05, 39.61], [1.5, 9.3, 39.61], [3.71, 10.15, 38.27], [3.19, 12.9, 38.27], [4.7, 11.6, 37.88], [2.2, 14.35, 37.88], [0.72, 13.46, 37.02], [1.42, 10.7, 37.03], [3.8, 11.76, 35.94], [3.1, 14.51, 35.93], [4.63, 13.63, 35.19], [2.28, 10.86, 35.2], [0.8, 9.56, 34.67], [1.34, 12.32, 34.69], [3.1, 10.36, 33.46], [3.81, 13.22, 33.43], [1.31, 14.2, 31.7], [0.9, 11.5, 31.93], [2.37, 10.33, 31.79], [4.52, 13.03, 31.77], [3.31, 11.79, 30.92], [3.44, 9.08, 30.64]], "relaxed_positions_A": [[0.0, 16.5, 7.53], [2.38, 1.37, 8.18], [0.0, 2.75, 9.27], [2.39, 1.37, 11.15], [0.0, 2.75, 12.16], [0.0, 0.0, 13.13], [0.0, 2.75, 15.07], [0.0, 0.0, 16.05], [2.38, 1.38, 17.02], [0.0, 0.0, 18.96], [2.38, 1.38, 19.94], [0.0, 2.75, 20.91], [2.38, 1.38, 22.85], [0.0, 2.75, 23.83], [0.03, 0.02, 24.81], [4.63, 2.87, 26.78], [0.14, 0.13, 27.67], [2.55, 1.42, 28.79], [2.38, 4.13, 7.53], [4.76, 5.5, 8.18], [2.38, 6.87, 9.27], [0.0, 5.5, 11.15], [2.38, 6.88, 12.16], [2.38, 4.13, 13.13], [2.38, 6.88, 15.07], [2.38, 4.13, 16.05], [4.76, 5.5, 17.02], [2.38, 4.13, 18.96], [0.0, 5.5, 19.94], [2.38, 6.88, 20.91], [0.0, 5.5, 22.85], [2.38, 6.88, 23.83], [2.32, 4.13, 24.88], [2.68, 6.78, 26.78], [2.17, 4.16, 27.81], [4.57, 5.14, 29.43], [0.0, 8.25, 7.53], [2.38, 9.63, 8.18], [0.0, 11.0, 9.27], [2.39, 9.63, 11.15], [0.0, 11.0, 12.16], [0.0, 8.25, 13.13], [0.0, 11.0, 15.07], [0.0, 8.25, 16.05], [2.38, 9.63, 17.02], [0.0, 8.25, 18.96], [2.38, 9.63, 19.94], [0.0, 11.0, 20.91], [2.38, 9.63, 22.85], [0.0, 11.0, 23.83], [0.07, 8.24, 24.89], [4.71, 11.0, 26.86], [0.35, 8.07, 27.79], [2.78, 9.34, 28.71], [2.38, 12.38, 7.53], [4.76, 13.75, 8.18], [2.38, 15.13, 9.27], [0.0, 13.75, 11.15], [2.38, 15.13, 12.16], [2.38, 12.38, 13.13], [2.38, 15.13, 15.07], [2.38, 12.38, 16.05], [4.76, 13.75, 17.02], [2.38, 12.38, 18.96], [0.0, 13.75, 19.94], [2.38, 15.13, 20.91], [0.0, 13.75, 22.85], [2.38, 15.13, 23.83], [2.35, 12.36, 24.92], [2.41, 15.18, 26.74], [2.21, 12.39, 27.86], [4.44, 14.05, 28.74], [3.59, 4.1, 48.46], [3.29, 6.85, 48.46], [4.49, 5.54, 47.61], [2.38, 8.29, 47.61], [0.87, 7.19, 47.58], [1.25, 4.44, 47.58], [2.99, 8.19, 45.83], [3.89, 5.44, 45.82], [1.34, 6.29, 44.49], [0.77, 3.54, 44.5], [2.3, 7.76, 44.09], [4.58, 5.01, 44.09], [3.09, 4.11, 43.24], [3.79, 6.86, 43.25], [1.41, 7.91, 42.18], [0.71, 5.16, 42.17], [2.18, 4.26, 41.32], [4.69, 7.01, 41.32], [3.18, 5.71, 40.93], [3.7, 8.46, 40.93], [0.62, 6.56, 39.59], [1.49, 3.81, 39.6], [3.7, 4.66, 38.26], [3.18, 7.41, 38.26], [4.69, 6.11, 37.87], [2.18, 8.86, 37.87], [0.71, 7.97, 37.01], [1.41, 5.21, 37.01], [3.79, 6.24, 35.91], [3.1, 8.98, 35.93], [4.57, 8.05, 35.04], [2.29, 5.31, 35.09], [0.78, 4.05, 34.69], [1.32, 6.81, 34.68], [2.92, 4.98, 33.27], [3.94, 7.66, 33.2], [1.18, 8.77, 31.67], [0.87, 5.92, 31.27], [2.37, 4.75, 31.51], [4.49, 7.61, 31.42], [3.3, 6.26, 30.57], [3.82, 3.66, 30.69], [3.59, 15.11, 48.46], [3.29, 1.35, 48.46], [4.49, 0.04, 47.61], [2.38, 2.79, 47.61], [0.87, 1.69, 47.58], [1.25, 15.44, 47.58], [2.99, 2.69, 45.83], [3.89, 16.45, 45.82], [1.34, 0.79, 44.49], [0.77, 14.54, 44.5], [2.3, 2.26, 44.09], [4.58, 16.01, 44.09], [3.09, 15.11, 43.24], [3.79, 1.36, 43.25], [1.41, 2.41, 42.18], [0.71, 16.16, 42.17], [2.18, 15.26, 41.32], [4.69, 1.51, 41.32], [3.18, 0.21, 40.93], [3.7, 2.96, 40.93], [0.62, 1.06, 39.59], [1.49, 14.81, 39.6], [3.7, 15.66, 38.26], [3.18, 1.91, 38.26], [4.69, 0.61, 37.87], [2.18, 3.36, 37.87], [0.71, 2.46, 37.01], [1.41, 16.22, 37.01], [3.79, 0.73, 35.93], [3.09, 3.49, 35.92], [4.58, 2.56, 35.1], [2.31, 16.32, 35.08], [0.81, 15.05, 34.68], [1.33, 1.3, 34.68], [3.01, 15.98, 33.27], [3.91, 2.21, 33.3], [1.37, 3.11, 31.57], [0.85, 0.4, 31.61], [2.4, 15.74, 31.54], [4.55, 2.0, 31.58], [3.19, 0.92, 30.61], [3.73, 14.54, 30.61], [3.59, 9.61, 48.46], [3.29, 12.36, 48.46], [4.49, 11.04, 47.61], [2.38, 13.79, 47.61], [0.87, 12.69, 47.58], [1.25, 9.94, 47.58], [2.99, 13.7, 45.83], [3.89, 10.95, 45.82], [1.34, 11.79, 44.49], [0.77, 9.04, 44.5], [2.3, 13.26, 44.09], [4.58, 10.51, 44.09], [3.09, 9.61, 43.24], [3.79, 12.36, 43.25], [1.41, 13.41, 42.18], [0.71, 10.66, 42.17], [2.18, 9.76, 41.32], [4.69, 12.51, 41.32], [3.18, 11.21, 40.93], [3.7, 13.96, 40.93], [0.62, 12.06, 39.59], [1.49, 9.31, 39.6], [3.7, 10.16, 38.26], [3.18, 12.91, 38.26], [4.69, 11.61, 37.87], [2.18, 14.36, 37.87], [0.71, 13.47, 37.01], [1.41, 10.71, 37.01], [3.79, 11.75, 35.96], [3.09, 14.5, 35.95], [4.59, 13.58, 35.14], [2.28, 10.82, 35.16], [0.81, 9.53, 34.67], [1.31, 12.29, 34.69], [3.11, 10.39, 33.43], [3.79, 13.25, 33.39], [1.31, 14.2, 31.66], [0.89, 11.49, 31.89], [2.36, 10.34, 31.76], [4.5, 13.02, 31.71], [3.3, 11.81, 30.88], [3.45, 9.11, 30.61]], "largest_force_eV_per_A": 0.031}, "notes_on_the_results": {"warnings": ["r²SCAN all but closes Mg₂Sn's gap, so its edges are less sure.", "The slab of Nb₂O₅ carries a field, by which its levels are put 0.21 eV lower at the interface than in its middle. The values are less sure for that.", "In r²SCAN's narrower gaps the two crystals' bands overlap, so charge that passes between them may make the offsets too small."]}, "run_times": ["structure search with the learned potential PET-MAD and D3 (198 atoms): 436 s on 16 vCPUs (AMD EPYC).", "r²SCAN+rVV10 potentials and edges of a bulk crystal in our DFT code, 2 runs (3 to 14 atoms): 4 to 8 s each on 16 vCPUs (AMD EPYC, Intel Xeon).", "HSE06 band edges of a bulk crystal in our DFT code, 2 runs (3 to 14 atoms): 6 to 19 s each on 16 vCPUs (AMD EPYC, Intel Xeon).", "r²SCAN+rVV10 relaxation of a slab in our DFT code, 3 runs (72 to 198 atoms): 66 to 841 s each on 16 vCPUs (AMD EPYC, Intel Xeon).", "r²SCAN+rVV10 single point of a slab in our DFT code, 3 runs (72 to 198 atoms): 63 to 399 s each on 16 vCPUs (AMD EPYC)."]}